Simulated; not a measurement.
{"formula": "LaYRh2Ge4", "space_group": "Immm", "property": "plasma frequency and Fermi velocity", "method": {"name": "r²SCAN", "program": "The DFT code and BoltzTraP2 26.3.1", "known_error": "In our tests on 28 metals, its plasma frequencies missed the measured ones by 13% in the median and were mostly too high, most of all in the magnets Fe and FeSn, at 1.7 and 2.6 times the measured."}, "notes": ["BoltzTraP2 interpolated the bands from 2349 irreducible k-points. The sums over the Fermi surface are at 300 K, without spin–orbit coupling. The plasma frequency is Drude's, unscreened. All electrons are taken to have one mean free path λ, which isn't calculated. Correlations that make electrons heavier are left out."], "structure": {"cell": {"a": 4.356, "b": 8.926, "c": 16.108}, "sites": [["La", "4g", 0, 0.2384, 0], ["Y", "4i", 0, 0, 0.2068], ["Rh", "8l", 0, 0.2462, 0.3503], ["Ge", "4i", 0, 0, 0.4201], ["Ge", "4j", 0.5, 0, 0.0797], ["Ge", "8l", 0, 0.3471, 0.1993]], "relaxed_in": "r²SCAN", "starting_structure": "a guess, made by putting other elements into another crystal's structure, and relaxing or resizing it with learned potentials"}, "values": {"plasma_frequency_eV": 2.95, "rms_fermi_velocity_1e5_m_per_s": 4.58, "resistivity_times_mean_free_path_1e-16_ohm_m2": 28.0, "lowest_plasma_frequency_eV": 1.62, "highest_plasma_frequency_eV": 4.55, "resistivity_times_mean_free_path_along_best_axis_1e-16_ohm_m2": 12.6, "resistivity_times_mean_free_path_along_worst_axis_1e-16_ohm_m2": 73.8}, "ground_state": {"method": "r²SCAN", "program": "dft", "energy_above_hull_meV_per_atom": 0, "magnetic_order": "none"}, "notes_on_the_results": {"notes": ["The plasma frequency is 4.55 eV along a, 1.68 along c and 1.62 along b, with a root mean square of 2.95. On their own k-mesh, these sums have 0.31 states per eV and atom at the Fermi level.", "The resistivity times λ is 12.6 × 10⁻¹⁶ Ω m² along a, 68.8 along c and 73.8 along b, with a harmonic mean of 28.0."]}, "run_times": {"this_property": ["r²SCAN single point with band energies, 11 runs (16 atoms, 135 k-points): from 15 s (bands at 60 k-points) to 83 s (bands at 783 k-points) on 16 vCPUs (AMD EPYC), summing to 8.5 min.", "BoltzTraP2, band interpolation and Boltzmann transport, 5 runs (16 atoms, 8 bands): from 3 s (60 irreducible k-points) to 32 s (2,349 irreducible k-points) on 4 vCPUs (Intel Xeon), summing to 49 s.", "Together these used 2.3 vCPU-hours."]}}